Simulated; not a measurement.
{"formula": "BaHf2O5", "space_group": "C2/m", "property": "phonon spectrum", "method": {"name": "harmonic phonons by finite displacements in r²SCAN", "program": "The DFT code for the forces and phonopy 4.13 for the interpolation, with our own scripts for the force constants and sums", "known_error": "In our tests of r²SCAN on insulators without moments, the highest optical frequency at Γ, without any longitudinal shift, was typically 1.3% from the measured one (91 crystals) and the entropy at 298 K 1.2% (62), with nine in ten within about 6 and 4%, but one soft polar mode was 30% too low."}, "notes": ["The force constants are from frozen waves at 6 distinct wavevectors, on a superlattice that is at least 8 Å across. One 10.5 Å across wasn't run, since it might have passed our limits on one calculation's memory, time or number of runs.", "The LO–TO splitting is from Born charges and ε∞ found by perturbation theory with r²SCAN.", "The optical frequencies at Γ are without the shift of the longitudinal modes.", "On a superlattice under 10 Å across the displacements may be off by 5% or more, since it has few of the long waves on which they rest.", "The sums over the modes are given whether or not the crystal survives to each temperature, and leave out anharmonicity and thermal expansion.", "An instability between the calculated wavevectors could be missed, as could a weak one to a uniform strain.", "The Debye temperature is that of a Debye spectrum with the same mean frequency, and can lie far from the usual one, which rests on the sound waves.", "The dispersion's lines are in the reciprocal axes of the conventional cell, and run from Γ up to the wave that doubles the primitive cell. A point with * is interpolated, which is least sure for the lowest branches, and can make a real mode imaginary. At ζ = 0 the longitudinal modes have their shift for that direction. On a superlattice under 10 Å across, a low mode with * can be off by half or more, as one was in our test of HfVGe.", "Wavevectors q are in the reciprocal axes of the conventional cell.", "The values leave out spin–orbit coupling.", "The remaining notes are on the crystal's structure and ground state.", "The gap in r²SCAN is typically 20 to 30% too narrow, by our tests."], "structure": {"cell": {"a": 18.239, "b": 4.098, "c": 9.808, "beta": 102.3}, "sites": [["Ba", "2a", 0, 0, 0], ["Ba", "4i", 0.1484, 0, 0.4995], ["Hf", "4i", 0.2919, 0, 0.1292], ["Hf", "4i", 0.3421, 0, 0.8177], ["Hf", "4i", 0.462, 0, 0.2918], ["O", "2d", 0, 0.5, 0.5], ["O", "4i", 0.0379, 0, 0.7226], ["O", "4i", 0.1765, 0, 0.1612], ["O", "4i", 0.2371, 0, 0.8993], ["O", "4i", 0.297, 0, 0.6213], ["O", "4i", 0.3501, 0, 0.3193], ["O", "4i", 0.3872, 0, 0.0605], ["O", "4i", 0.4489, 0, 0.8077]], "relaxed_in": "r²SCAN", "starting_structure": "a guess, made by putting other elements into another crystal's structure, and relaxing or resizing it with learned potentials"}, "values": {"has_imaginary_modes": false, "highest_frequency_cm-1": 833, "optical_frequencies_at_gamma_cm-1": [31, 50, 69, 70, 76, 76, 78, 86, 88, 89, 97, 98, 100, 107, 113, 124, 124, 134, 143, 146, 156, 158, 163, 191, 193, 209, 226, 231, 245, 247, 248, 249, 260, 262, 265, 266, 272, 293, 297, 298, 299, 302, 320, 335, 343, 370, 377, 412, 417, 440, 441, 449, 477, 479, 484, 495, 499, 504, 568, 570, 587, 602, 613, 678, 683, 704, 717, 781, 797], "highest_longitudinal_frequency_at_gamma_cm-1": 818, "frequencies_at_zone_boundary_cm-1": {"q = (0, 0, 1/2)": [33, 33, 47, 56, 57, 60, 65, 75, 78, 79, 83, 86, 89, 90, 101, 102, 104, 106, 125, 131, 133, 147, 154, 159, 161, 166, 183, 196, 225, 232, 232, 242, 242, 251, 252, 254, 267, 269, 276, 281, 291, 297, 302, 303, 306, 317, 335, 348, 372, 418, 419, 440, 443, 446, 449, 473, 478, 484, 496, 498, 504, 570, 596, 602, 608, 622, 669, 694, 705, 777, 785, 796], "q = (1, 0, 0)": [35, 39, 43, 47, 48, 48, 65, 78, 82, 89, 91, 92, 93, 95, 103, 103, 105, 114, 117, 121, 134, 136, 144, 156, 169, 172, 183, 185, 209, 216, 232, 245, 245, 250, 257, 263, 269, 270, 272, 277, 289, 295, 299, 301, 302, 326, 355, 359, 363, 369, 417, 440, 440, 451, 474, 484, 489, 498, 504, 504, 506, 568, 570, 585, 602, 652, 669, 695, 722, 743, 771, 820], "q = (1, 0, 1/2)": [38, 44, 48, 57, 58, 65, 65, 67, 75, 80, 87, 90, 92, 101, 106, 107, 112, 113, 118, 123, 133, 138, 143, 152, 154, 162, 176, 181, 218, 232, 239, 244, 245, 254, 255, 258, 266, 271, 274, 280, 282, 296, 297, 297, 304, 334, 340, 359, 363, 390, 424, 441, 448, 457, 457, 481, 484, 492, 493, 498, 504, 570, 586, 602, 610, 636, 662, 680, 732, 744, 796, 800], "q = (1/2, 1/2, 1/2)": [49, 56, 62, 62, 66, 69, 74, 87, 92, 92, 102, 102, 114, 122, 132, 133, 135, 140, 146, 154, 164, 172, 172, 181, 185, 189, 198, 200, 206, 208, 219, 225, 235, 254, 256, 265, 285, 290, 299, 303, 314, 319, 330, 334, 340, 356, 361, 384, 388, 397, 405, 407, 421, 423, 427, 450, 455, 549, 555, 595, 602, 602, 608, 611, 625, 631, 724, 724, 753, 764, 811, 830], "q = (1/2, 1/2, 0)": [56, 58, 60, 64, 65, 66, 83, 90, 93, 97, 103, 110, 114, 116, 117, 128, 135, 146, 146, 153, 158, 169, 176, 178, 186, 191, 199, 202, 206, 211, 218, 235, 241, 250, 261, 265, 267, 280, 291, 308, 313, 323, 336, 339, 351, 352, 365, 366, 381, 395, 412, 414, 416, 424, 426, 453, 454, 549, 555, 596, 602, 603, 609, 611, 624, 631, 724, 724, 757, 761, 806, 833]}, "dispersion_cm-1": {"(ζ, 0, 0)": {"ζ = 0": [0, 0, 0, 42, 51, 69, 70, 76, 76, 78, 86, 88, 89, 98, 99, 100, 112, 113, 123, 125, 134, 146, 146, 157, 163, 171, 192, 193, 210, 226, 231, 245, 248, 249, 260, 262, 262, 266, 273, 292, 293, 297, 299, 302, 304, 330, 335, 343, 371, 377, 417, 440, 441, 449, 476, 479, 484, 494, 499, 504, 514, 568, 570, 587, 602, 645, 683, 704, 717, 721, 781, 818], "ζ = 1/2*": [21, 24, 38, 46, 50, 61, 62, 78, 79, 81, 87, 88, 91, 97, 97, 102, 112, 119, 122, 126, 134, 134, 145, 156, 165, 172, 186, 190, 210, 222, 231, 245, 247, 249, 258, 262, 265, 268, 275, 284, 292, 296, 299, 302, 303, 326, 344, 355, 366, 374, 417, 440, 440, 450, 474, 484, 485, 497, 499, 504, 512, 568, 570, 586, 602, 648, 677, 697, 721, 732, 777, 819], "ζ = 1": [35, 39, 43, 47, 48, 48, 65, 78, 82, 89, 91, 92, 93, 95, 103, 103, 105, 114, 117, 121, 134, 136, 144, 156, 169, 172, 183, 185, 209, 216, 232, 245, 245, 250, 257, 263, 269, 270, 272, 277, 289, 295, 299, 301, 302, 326, 355, 359, 363, 369, 417, 440, 440, 451, 474, 484, 489, 498, 504, 504, 506, 568, 570, 585, 602, 652, 669, 695, 722, 743, 771, 820]}, "(0, ζ, 0)": {"ζ = 0": [0, 0, 0, 31, 50, 69, 71, 76, 76, 78, 86, 88, 89, 97, 100, 100, 107, 113, 124, 124, 134, 143, 146, 157, 158, 163, 191, 193, 209, 226, 244, 247, 248, 249, 255, 260, 262, 265, 272, 293, 297, 299, 299, 302, 320, 335, 343, 343, 370, 377, 412, 417, 441, 449, 474, 477, 479, 484, 495, 499, 566, 568, 587, 602, 613, 678, 683, 701, 704, 717, 781, 797], "ζ = 1/2*": [52, 59, 59, 65, 66, 69, 86, 86, 95, 96, 103, 109, 114, 115, 117, 127, 140, 140, 147, 154, 159, 171, 176, 176, 183, 192, 199, 203, 205, 211, 217, 236, 241, 249, 261, 266, 268, 279, 292, 307, 314, 326, 333, 336, 351, 359, 364, 366, 378, 396, 412, 415, 416, 422, 428, 453, 454, 549, 555, 596, 602, 602, 609, 611, 624, 631, 724, 724, 757, 761, 806, 833], "ζ = 1": [35, 39, 43, 47, 48, 48, 65, 78, 82, 89, 91, 92, 93, 95, 103, 103, 105, 114, 117, 121, 134, 136, 144, 156, 169, 172, 183, 185, 209, 216, 232, 245, 245, 250, 257, 263, 269, 270, 272, 277, 289, 295, 299, 301, 302, 326, 355, 359, 363, 369, 417, 440, 440, 451, 474, 484, 489, 498, 504, 504, 506, 568, 570, 585, 602, 652, 669, 695, 722, 743, 771, 820]}, "(0, 0, ζ)": {"ζ = 0": [0, 0, 0, 32, 51, 69, 70, 76, 77, 78, 86, 88, 89, 98, 99, 100, 113, 123, 124, 132, 134, 146, 152, 157, 163, 172, 192, 193, 226, 231, 235, 245, 247, 248, 249, 260, 262, 266, 270, 273, 293, 297, 299, 301, 302, 331, 335, 343, 376, 412, 417, 440, 441, 443, 449, 479, 479, 484, 499, 504, 507, 570, 587, 602, 607, 621, 683, 687, 704, 778, 781, 799], "ζ = 1/4*": [20, 27, 35, 39, 52, 69, 71, 75, 76, 79, 81, 84, 93, 97, 98, 102, 103, 123, 124, 129, 134, 150, 150, 157, 163, 169, 187, 196, 224, 232, 235, 243, 245, 249, 250, 257, 263, 268, 276, 276, 294, 297, 299, 302, 302, 324, 336, 346, 374, 414, 418, 440, 443, 444, 449, 474, 480, 484, 499, 502, 504, 570, 592, 602, 607, 622, 675, 692, 704, 778, 783, 798], "ζ = 1/2": [33, 33, 47, 56, 57, 60, 65, 75, 78, 79, 83, 86, 89, 90, 101, 102, 104, 106, 125, 131, 133, 147, 154, 159, 161, 166, 183, 196, 225, 232, 232, 242, 242, 251, 252, 254, 267, 269, 276, 281, 291, 297, 302, 303, 306, 317, 335, 348, 372, 418, 419, 440, 443, 446, 449, 473, 478, 484, 496, 498, 504, 570, 596, 602, 608, 622, 669, 694, 705, 777, 785, 796]}}, "density_of_states": {"bin_width_cm-1": 50, "percent_of_modes": [3, 13, 12, 11, 8, 9, 9, 5, 6, 4, 2, 5, 5, 2, 3, 2, 2]}, "mean_frequency_cm-1": 312, "mean_frequency_by_element_cm-1": {"Ba": 93, "Hf": 166, "O": 414}, "debye_temperature_of_the_mean_frequency_K": 598, "widest_gap_cm-1": 0, "zero_point_energy_meV_per_atom": 58.0, "vibrational_free_energy_meV_per_atom": {"50 K": 58, "100 K": 55, "200 K": 42, "298 K": 21, "600 K": -81, "1000 K": -272}, "vibrational_entropy_J_per_K_mol_atoms": {"50 K": 2.6, "100 K": 7.6, "200 K": 16.9, "298 K": 24.2, "600 K": 39.6, "1000 K": 51.8}, "isochoric_heat_capacity_J_per_K_mol_atoms": {"50 K": 4.7, "100 K": 10.1, "200 K": 16.7, "298 K": 20.0, "600 K": 23.4, "1000 K": 24.4}, "isochoric_specific_heat_at_298_K_J_per_g_K": 0.279, "mean_on_site_force_constant_N_per_m": {"Ba": 91, "Hf": 411, "O": 196}, "rms_displacement_along_one_axis_at_298_K_Å": {"Ba": 0.104, "Hf": 0.063, "O": 0.093}, "rms_displacement_along_one_axis_at_0_K_Å": {"Ba": 0.04, "Hf": 0.028, "O": 0.059}, "rms_displacement_by_axis_at_298_K_Å": {"Ba": {"a": 0.132, "b": 0.078, "c": 0.096}, "Hf": {"a": 0.063, "b": 0.056, "c": 0.068}, "O": {"a": 0.098, "b": 0.087, "c": 0.093}}}, "ground_state": {"method": "r²SCAN", "program": "dft", "energy_above_hull_meV_per_atom": 93, "magnetic_order": "none"}, "notes_on_the_results": {"notes": ["The zone's boundary is listed only where a wave doubles the cell. The softest mode there has 93% of its kinetic energy on Ba, and moves the atoms mostly along a. Ba moves furthest.", "The spectrum has no gap wider than 6 cm⁻¹."]}, "run_times": {"this_property": ["r²SCAN single point (24 atoms, 48 k-points): 48 s on 4 vCPUs (Intel Xeon).", "r²SCAN single point, 201 runs: from 10 s (24 atoms, 48 k-points) to 1.7 min (48 atoms, 24 k-points) on 16 vCPUs, summing to 2.1 h.", "r²SCAN DFPT permittivity and Born charges with their ground state (24 atoms, 24 k-points, further k-points of its own for the field's response): 41 s on 16 vCPUs (AMD EPYC).", "phonopy, phonon spectrum and thermal properties from given force constants (24 atoms): 29 s on 4 vCPUs (Intel Xeon).", "phonopy, phonon density of states from given force constants (24 atoms): 12 s on 4 vCPUs (Intel Xeon).", "phonopy, phonon dispersion from given force constants (24 atoms): 2 s on 4 vCPUs (Intel Xeon).", "Together these used 35 vCPU-hours."]}}